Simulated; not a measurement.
{"series": "Adsorption of Hacac on AlN(0001)", "what_changes": "how the surface is ended", "about": "These values are gathered from the members' own records, and the series may have further members that aren't given here. A pair of members is compared in the methods that have both. The methods disagree on it if two put it in opposite orders, each by more than any stated margin, and it's otherwise too close to tell if one is within that margin. Signs are counted likewise. A percentage is null where the mean size is within the margin. Agreement between methods doesn't show that they're right.", "quantities": [{"quantity": "adsorption energy, in eV", "methods_and_checks": ["Plane-wave PAW DFT, with one adsorbate in a periodic slab's cell. A learned potential proposed the poses, r²SCAN+rVV10 relaxed the best, and the other functionals took its lowest structure, which they relaxed again on metals and left as it was elsewhere, so another form may be lower in them. Each value is for the lowest structure found in which the adsorbate stays whole, counted from the clean slab and the free adsorbate, and is negative for binding. A member that reacted in every start, or in effect in its lowest structure, is missing. Reactions weren't searched for and no barrier was calculated, so a member with no remark on a lower product may be only metastable too. Members can also differ in their cell, as each one's coverage shows, and unlike surfaces in their slab's thickness and in how fully they're ended."], "members": [{"member": "AlN(0001), with three F for every four top Al atoms", "note": "1.0 per nm²; O bonded to the surface's Al at 1.77 Å, hydrogen-bonded, with 7 Al–F bonds of the slab opened; its class is unchecked against measurements", "r²SCAN+rVV10": -4.04, "rev-vdW-DF2": -3.49, "RPBE-D3": -3.48, "HSE06-D3": -4.04, "ωB97M-V": -3.9}, {"member": "AlN(0001), with NH₂ on three in four of the top Al atoms and NH₃ on the rest", "note": "1.0 per nm²; no bond to the surface; its class is unchecked against measurements", "r²SCAN+rVV10": -0.62, "rev-vdW-DF2": -0.52, "RPBE-D3": -0.57, "HSE06-D3": -0.58, "ωB97M-V": -0.67}, {"member": "AlN(0001), with OH on three in four of the top Al atoms and H₂O on the rest", "note": "1.0 per nm²; hydrogen-bonded; counted from a metastable form of the clean slab; its class is unchecked against measurements", "r²SCAN+rVV10": -0.68, "rev-vdW-DF2": -0.58, "RPBE-D3": -0.55, "HSE06-D3": -0.66, "ωB97M-V": -0.69}], "agreement": {"margin": 0.05, "all methods": {"on_each_member's_sign": {"agree": 3, "disagree": 0}, "on_each_pair's_order": {"agree": 2, "disagree": 0, "too_close_to_tell": 1}}, "rev-vdW-DF2 against r²SCAN+rVV10": {"on_each_member's_sign": {"agree": 3, "disagree": 0}, "on_each_pair's_order": {"agree": 3, "disagree": 0}, "mean_difference": 0.25, "mean_absolute_difference_as_percent_of_the_mean_size": 14.0, "mean_absolute_difference_in_changes_between_members_as_percent_of_their_mean_size": 13.2}, "RPBE-D3 against r²SCAN+rVV10": {"on_each_member's_sign": {"agree": 3, "disagree": 0}, "on_each_pair's_order": {"agree": 2, "disagree": 0, "too_close_to_tell": 1}, "mean_difference": 0.247, "mean_absolute_difference_as_percent_of_the_mean_size": 13.9, "mean_absolute_difference_in_changes_between_members_as_percent_of_their_mean_size": 14.9}, "HSE06-D3 against r²SCAN+rVV10": {"on_each_member's_sign": {"agree": 3, "disagree": 0}, "on_each_pair's_order": {"agree": 3, "disagree": 0}, "mean_difference": 0.02, "mean_absolute_difference_as_percent_of_the_mean_size": 1.1, "mean_absolute_difference_in_changes_between_members_as_percent_of_their_mean_size": 1.2}, "ωB97M-V against r²SCAN+rVV10": {"on_each_member's_sign": {"agree": 3, "disagree": 0}, "on_each_pair's_order": {"agree": 2, "disagree": 0, "too_close_to_tell": 1}, "mean_difference": 0.0267, "mean_absolute_difference_as_percent_of_the_mean_size": 3.7, "mean_absolute_difference_in_changes_between_members_as_percent_of_their_mean_size": 5.6}}}]}